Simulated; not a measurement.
{"formula": "BaN", "space_group": "C2/m", "property": "magnetic ordering temperature, exchange couplings and magnons", "method": {"name": "r²SCAN linear response, with a classical Monte Carlo", "program": "Our DFT code and UppASD 6.0.2", "known_error": "Our tests had too few crystals with such spins to give its error."}, "notes": ["These values belong to the calculated collinear order, which may well not be the real one, and another order would have others.", "The spins are turned slightly, with all the electrons free to relax, and the energy is mapped on E = −Σ J e·e over pairs of unit vectors, so a positive J favours parallel spins.", "The response is on a k-mesh of 100 points, with 172 empty bands and a smearing of 0.05 eV.", "The Curie–Weiss temperature is much rougher than an ordering temperature, and can have the wrong sign where couplings compete.", "With the same couplings, quantum spins S would have mean-field and Curie–Weiss temperatures (S + 1)/S times as large as these classical ones.", "An element's sites are numbered as they come in the structure.", "The remaining notes are on the crystal's structure and ground state.", "r²SCAN+rVV10 can choose the wrong magnetic order, or give one to a crystal that really has none."], "caution": "Some of these results are doubtful; see the notes after them.", "values": {"neel_temperature_K": null}, "structure": {"cell": {"a": 14.244, "b": 3.953, "c": 6.813, "beta": 91.01}, "sites": [["Ba", "4i", 0.1443, 0, 0.4104], ["Ba", "4i", 0.3577, 0, 0.0912], ["N", "4i", 0.238, 0, 0.7521], ["N", "4i", 0.4846, 0, 0.4151]], "relaxed_in": "r²SCAN+rVV10", "starting_structure": "a guess, made by putting other elements into another crystal's structure, and relaxing or resizing it with learned potentials"}, "ground_state": {"method": "r²SCAN+rVV10", "program": "our DFT code", "energy_above_hull_meV_per_atom": 22, "magnetic_order": "antiferromagnetic"}, "notes_on_the_results": {"notes": ["None of the figures below is given as a value, since its spins lie on molecules or small clusters, whose atoms turn together, and the model takes each atom for a spin of its own.", "In this calculation it is an insulator. Its spins are N2 0.86 μB, with what they induce around them.", "The chief couplings in meV, each with the first atom's number of such neighbours and how their spins lie: N2–N2 +214.4 (1 at 1.23 Å, parallel), −5.8 (2 at 3.95 Å, opposed), −7.1 (2 at 4.14 Å, opposed), −0.26 (2 at 7.88 Å, half opposed), +0.06 (4 at 7.88 Å, parallel).", "All of one atom's couplings add up to: N2 +243 meV. In such a sum each counts as positive where it favours this order. The model fades them out between 7 and 14 Å, and each sum is of the faded ones, though the chief couplings are given whole. In the model, parallel spins lie 26 meV per spin above this order, with the structure held.", "Cooled in UppASD, the model ends in a spiral or canted state, 0.18 meV per spin below this order. That gain is 0.2% of the cooled state's energy. In that state the N2–N2 pairs at 6.81 Å that are opposed in this order have a mean cosine of +0.26, and the N2–N2 pairs at 7.88 Å that are parallel in this order have a mean cosine of −0.24.", "In a classical Monte Carlo (UppASD) the cooled state orders at 24 K, against 945 K in mean field. That state isn't the collinear order that was calculated. Its couplings of over a twentieth of the strongest join the spins only into small groups. The Monte Carlo's figure then rests on what little holds the order together, and on the shape of the sample that was simulated, so it isn't given as a value. Whether and where the real crystal orders would also depend on quantum fluctuations and on the anisotropy, which is left out. The Curie–Weiss temperature is +740 K.", "The remaining notes are on the crystal's structure and ground state.", "Only estimates put some other structures of this formula higher, so one may still be lower. They rest partly on a stored DFT result in VASP's r²SCAN, shifted by a fit to the scale of our DFT code's r²SCAN+rVV10, and partly on a structure that a learned potential relaxed, and DFT didn't.", "Where a spin is spread over several atoms, as here, the gap in r²SCAN+rVV10 was typically about half of HSE06's in our tests."]}, "run_times": {"this_property": ["Our DFT code, r²SCAN single point (16 atoms, 48 k-points, spin-polarised, light settings): 7 s on 16 vCPUs (AMD EPYC).", "Our DFT code, r²SCAN single point with exchange couplings (16 atoms, 100 k-points, spin-polarised): 14 min on 16 vCPUs (AMD EPYC).", "UppASD, classical Heisenberg Monte Carlo temperature scan with the model's ground state (4 spins and 218 couplings per cell, supercells of some thousands of spins): 71 s on 16 vCPUs (AMD EPYC).", "Together these used 4.1 vCPU-hours."]}}